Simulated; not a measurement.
{"formula": "Ca2Pt5Ag5", "space_group": "Pmmm", "property": "Bader charges", "method": {"name": "r²SCAN, with Bader's analysis of the density", "program": "our DFT code", "known_error": "In our tests on over 100 crystals, our DFT code's and VASP's mean charges of an element differed by 0.01 e in the median, and by about 0.3 e at most, in perchlorates, where our DFT code's match a calculation with all the electrons."}, "notes": ["Sites are numbered by element in the order of the structure's list, and are given only where an element's atoms differ by 0.05 e or more.", "A Bader charge is not an oxidation state: in a salt it's usually smaller, and in an alloy it also counts how the atoms share the space.", "Our own script averages the atoms' charges, and gives any maximum of the density on a bond between two like atoms of a non-metal or metalloid to those atoms.", "Electrons between the atoms, as in an electride, count as an atom's unless the density has a maximum there.", "The values leave out spin–orbit coupling."], "values": {"mean_charges_e": {"Ca": 1.52, "Pt": -0.56, "Ag": -0.05}, "charges_of_unlike_sites_e": {"Pt1": -0.47, "Pt2": -0.58, "Ag1": -0.07, "Ag2": 0.0, "Ag3": -0.09}, "mean_basin_volumes_Å3": {"Ca": 14.3, "Pt": 22.3, "Ag": 18.2}}, "structure": {"cell": {"a": 4.531, "b": 5.427, "c": 9.386}, "sites": [["Ca", "1a", 0, 0, 0], ["Ca", "1g", 0, 0.5, 0.5], ["Pt", "1d", 0.5, 0, 0.5], ["Pt", "4v", 0.5, 0.2529, 0.256], ["Ag", "1f", 0.5, 0.5, 0], ["Ag", "2q", 0, 0, 0.3319], ["Ag", "2r", 0, 0.5, 0.1707]], "relaxed_in": "r²SCAN", "starting_structure": "a guess, made by putting other elements into a known structure and scaling its cell"}, "ground_state": {"method": "r²SCAN", "program": "our DFT code", "energy_above_hull_meV_per_atom": 161, "magnetic_order": "none"}, "run_times": {"this_property": ["Our DFT code, r²SCAN single point with Bader charges (12 atoms, 392 k-points): 22 s on 16 vCPUs (Intel Xeon)."]}}